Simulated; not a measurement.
{"series": "Thermal ALD on TiSi(210) with SiCl4 and then H2", "what_changes": "the metal's precursor", "about": "These values are gathered from the members' own records, and the series may have further members that aren't given here. A pair of members is compared in the methods that have both. The methods disagree on it if two put it in opposite orders, each by more than any stated margin, and it's otherwise too close to tell if one is within that margin. Signs are counted likewise. A percentage is null where the mean size is within the margin. Agreement between methods doesn't show that they're right.", "quantities": [{"quantity": "the lowest temperature at which the film grows, limited or not, in K", "methods_and_checks": ["Our own mean-field simulations of thermal ALD on one face of the film, every 25 °C from 50 to 650 °C, with rate constants from plane-wave DFT: rev-vdW-DF2's structures and vibrations, and each functional's single points. Doses are 10 Pa of the precursor for 2 s and 100 Pa of each co-reactant for 10 s. optB88-vdW is close kin to rev-vdW-DF2, and RPBE has no dispersion, which can give a molecule a false barrier to landing. The model has only the film's own surface and buries free carbon only where a quantity says so, so it can miss the decomposition that ends a real window. It assumes that by-products never return, so that an uphill cycle can run, that a dose of Si or B limits itself, and that just one layer of a compound film can react in a cycle, and mixes freely. It also assumes that H and a co-reactant's own species don't crowd the precursor's, though in DFT's layers they do. Many windows rest on that, so a note gives rev-vdW-DF2's value with shared crowding where it differs. Each cycle has its own list of steps, whose choice can change a carbon-bearing precursor's growth hundreds of times, and decide whether there is any. A full layer can jam, since a step's products need their whole size in it, which can give a false lack of growth. Growth can be very sensitive to those sizes: making one residue 7% smaller cut one cycle's a hundredfold, and giving fragments that differ only in H their own sizes, in place of one, moved some onsets by over 200 K, in several functionals alike. Growth counts as the film's where it's near its composition, the precursor doesn't go on depositing with its residues, and no one foreign solid stays favoured, with over one atom a nm² of its foreign elements on the face, through all the doses (in unlimited growth, the precursor's) of the last cycle, or of most of the last ones where they swing. One usually is after some dose, so a real film may be impure. Growth doesn't count as self-limited where a longer dose of the precursor, or of a co-reactant with Al or Zn, was found to raise the deposit steeply, to several layers. All four functionals put every checked deposition from a halide, a carbonyl or RuO4 too far uphill, by about half of its enthalpy's mean size, so a lack of growth, or etching, may be false even where they agree. This model missed our pass mark against published processes (70% of each outcome right, and temperatures within 50 K, better than guessing their median and 75% in order). So did an earlier version, whose cases guided its changes. It ran at its own doses, on flat faces, and is fitted to no case, but wasn't built blind to any. Growth counted, self-limited or not, at any temperature that the paper tried, unless one foreign solid stayed favoured. The figures are rev-vdW-DF2's. Its new cases are too few for a pass. Of 6 processes that grew the metal, it grew it in 3, but all of those are just old cases with one more dose. In 6 that grew an oxide or a nitride, it grew no metal, but nothing else either. For 7 precursors, its temperatures of decomposition were a mean 219 K from the published ones (42% of the absolute temperature; +162 K with its sign), or 120 K (23%; +40 K) if their carbon can become graphite, against 85 K for guessing their median. Many of the published ones are only upper bounds, and one is disputed. On the old cases, which are no test of the changes, it grew the metal in 19 of the 24 that did (RPBE in 4, and rev-vdW-DF2 in 2 if every adsorbate crowds every other), and wrongly in 3 of the 11 that didn't. It was off by 78 K (16%; +58 K) in 18 lowest reported temperatures of growth, against 47 K for guessing, and by 267 K (50%; +255 K) in 8 of decomposition, or 126 K (24%; +37 K) with graphite, against 86 K. Temperatures outside 50 to 650 °C count as those ends, and without graphite 9 of the 15 precursors didn't decompose below 650 °C. Most of the processes that grew the metal burn the ligands of Ru, Rh or Ir, and none confirms the model's growth from a chloride, or of a silicide or an aluminide. The model also missed our pass mark on published processes for Co, Cu, Ni, Pt, W and four nitrides, with no silicide or aluminide among them. They were listed beforehand, but the model was then changed after runs on closely related cycles, and a few weren't calculated. In rev-vdW-DF2 it grew the metal in 13 of 15 that did (7 if every adsorbate crowds every other, and 4 in RPBE), though two of those were only a Cu precursor's own decomposition. The count stayed at 13 until more of nitrogen's steps were added, which made it 14, but that came after these results had been seen, so the gain is no test. It grew the metal in just 2 of 12 more that had been set aside as poorer tests. It grew a conducting nitride in 2 of 10 that did, and only from 450 °C. Of 28 that gave an oxide, another nitride or nothing, it wrongly grew the conductor in 11 (4 with that crowding), and nothing in 14. With O₂ or O₃ as the only co-reactant, all 12 processes of Co, Cu, Ni and W really gave oxides, but it gave the metal in 7. It was off by a mean 122 K (23% of the absolute temperature; +89 K with its sign) in 11 lowest reported temperatures of growth, most of all on the nitrides, against 79 K for guessing their median. In 11 temperatures of decomposition, many only bounds and none on Cu or Ni, it was off by 264 K (51%; +264 K), or 135 K (26%; +84 K) with graphite, against 66 K. Those figures count as 650 °C the 2 that didn't grow below that, and the 7 that didn't decompose (1 with graphite)."], "members": [{"member": "Ti(C6H6)2", "note": "None up to 923 K in rev-vdW-DF2 and RPBE. The cycles already deposit from 673 K in rev-vdW-DF2 (solid TiC), 673 K in r²SCAN+rVV10 (solid TiC) and 598 K in optB88-vdW (solid TiC), and only the favouring of that solid keeps this from counting. How much of it would form wasn't calculated. At 400 to 425 °C in optB88-vdW the deposit's ratio of Si to Ti is over an eighth off 1, so some or all of it is another silicide or the metal, though it counts as TiSi. The precursor's carbon has no sink in the model's main runs, so any that stays shuts the face, and limits the growth by assumption. A lack of deposition by the precursor alone, or a window's upper end, is therefore no sign that it's stable. In the other limit, if its carbon can also become graphite with no barrier, which may be too easy, the precursor alone first goes on depositing at 425 °C in rev-vdW-DF2. Only bare C atoms and chains become graphite, so any other fragments can jam the face, and delay that by over 100 K. In rev-vdW-DF2 at 375 °C a dose converts or removes nearly all of the main solid in the one layer within reach, so with a deeper reach it might go on.", "r²SCAN+rVV10": 723.0, "optB88-vdW": 673.0}, {"member": "Ti(CH3)2Cp2", "note": "None up to 923 K in rev-vdW-DF2, optB88-vdW and RPBE. The cycles already deposit from 698 K in rev-vdW-DF2 (solid TiC) and 598 K in r²SCAN+rVV10 (solid SiC), and only the favouring of that solid keeps this from counting. How much of it would form wasn't calculated. Any metal from the precursor by itself grows at this compound face's rates, though it would soon cover the face, so such growth may be false. The precursor's carbon has no sink in the model's main runs, so any that stays shuts the face, and limits the growth by assumption. A lack of deposition by the precursor alone, or a window's upper end, is therefore no sign that it's stable. In the other limit, if its carbon can also become graphite with no barrier, which may be too easy, the precursor alone first goes on depositing at 325 °C in rev-vdW-DF2. Only bare C atoms and chains become graphite, so any other fragments can jam the face, and delay that by over 100 K. At 350 to 400 °C in rev-vdW-DF2; 375 to 400 °C in r²SCAN+rVV10; 375 to 400 °C in optB88-vdW the cycles don't settle, but swing, and their mean is given. Such swings need the model's uniform layer, and may not be real.", "r²SCAN+rVV10": 748.0}, {"member": "Ti(N(CH3)2)3Cp", "note": "None up to 923 K in rev-vdW-DF2, r²SCAN+rVV10, optB88-vdW and RPBE. In rev-vdW-DF2 it may lie at a temperature above 673 K whose equations couldn't be integrated. The precursor's carbon has no sink in the model's main runs, so any that stays shuts the face, and limits the growth by assumption. A lack of deposition by the precursor alone, or a window's upper end, is therefore no sign that it's stable. In the other limit, if its carbon can also become graphite with no barrier, which may be too easy, the precursor alone first goes on depositing at 400 °C in rev-vdW-DF2. Only bare C atoms and chains become graphite, so any other fragments can jam the face, and delay that by over 100 K. At 350 to 375 °C in optB88-vdW the cycles don't settle, but swing, and their mean is given. Such swings need the model's uniform layer, and may not be real. In rev-vdW-DF2 at 375 °C a dose converts or removes nearly all of the main solid in the one layer within reach, so with a deeper reach it might go on."}, {"member": "Ti(N(CH3)2)4", "note": "None up to 923 K in rev-vdW-DF2, r²SCAN+rVV10, optB88-vdW and RPBE. The cycles already deposit from 548 K in rev-vdW-DF2 (solid TiN), 548 K in r²SCAN+rVV10 (solid TiN) and 523 K in optB88-vdW (solid TiN), and only the favouring of that solid keeps this from counting. How much of it would form wasn't calculated. Any metal from the precursor by itself grows at this compound face's rates, though it would soon cover the face, so such growth may be false. The precursor's carbon has no sink in the model's main runs, so any that stays shuts the face, and limits the growth by assumption. A lack of deposition by the precursor alone, or a window's upper end, is therefore no sign that it's stable. In the other limit, if its carbon can also become graphite with no barrier, which may be too easy, the precursor alone first goes on depositing at 200 °C in rev-vdW-DF2. Only bare C atoms and chains become graphite, so any other fragments can jam the face, and delay that by over 100 K. At 250 °C in rev-vdW-DF2 the cycles don't settle, but swing, and their mean is given. Such swings need the model's uniform layer, and may not be real. Near or below the simulated amounts of N*, DFT's layers rebuild the face or react, so their saturation is unsure, and a real face may go on reacting."}, {"member": "TiBr4", "note": "None up to 923 K in rev-vdW-DF2, r²SCAN+rVV10, optB88-vdW and RPBE. In rev-vdW-DF2 at 375 °C a dose converts or removes nearly all of the main solid in the one layer within reach, so with a deeper reach it might go on."}, {"member": "TiCl4", "note": "None up to 923 K in rev-vdW-DF2, r²SCAN+rVV10, optB88-vdW and RPBE. In rev-vdW-DF2 at 400 °C a dose converts or removes nearly all of the main solid in the one layer within reach, so with a deeper reach it might go on."}, {"member": "TiCpCl3", "note": "None up to 923 K in rev-vdW-DF2, optB88-vdW and RPBE. With shared crowding, 798 K. The cycles already deposit from 648 K in r²SCAN+rVV10 (solid TiC), and only the favouring of that solid keeps this from counting. How much of it would form wasn't calculated. At 475 to 500 °C in r²SCAN+rVV10 the deposit's ratio of Si to Ti is over an eighth off 1, so some or all of it is another silicide or the metal, though it counts as TiSi. The precursor's carbon has no sink in the model's main runs, so any that stays shuts the face, and limits the growth by assumption. A lack of deposition by the precursor alone, or a window's upper end, is therefore no sign that it's stable. In the other limit, if its carbon can also become graphite with no barrier, which may be too easy, the precursor alone first goes on depositing at 350 °C in rev-vdW-DF2. Only bare C atoms and chains become graphite, so any other fragments can jam the face, and delay that by over 100 K. At 375 to 400 °C in rev-vdW-DF2; 400 °C in r²SCAN+rVV10; 400 °C in optB88-vdW the cycles don't settle, but swing, and their mean is given. Such swings need the model's uniform layer, and may not be real.", "r²SCAN+rVV10": 748.0}, {"member": "TiI4", "note": "None up to 923 K in r²SCAN+rVV10, optB88-vdW and RPBE. With shared crowding, none. TiI3 (which is assumed to be as volatile as TiBr3) leaves as fast as its vapour pressure in the model allows at 200 °C in r²SCAN+rVV10. That rate is an upper bound, and the pressure can be several powers of ten off, so any etching, onset or end of growth there is unsure. In rev-vdW-DF2 at 425 °C more of the metal goes into Ti5Si4 than into TiSi. It counts as the film because the whole deposit is within 9 at.% of its composition. Up to 400 °C the film is etched as TiI3 (which is assumed to be as volatile as TiBr3) in only some functionals (375 to 400 °C in RPBE), so that may be their error. In rev-vdW-DF2 at 375 °C a dose converts or removes nearly all of the main solid in the one layer within reach, so with a deeper reach it might go on.", "rev-vdW-DF2": 698.0}]}, {"quantity": "the lowest temperature at which the precursor by itself goes on depositing its metal, or a carbide, nitride, oxide or phosphide of it, in K", "methods_and_checks": ["Our own mean-field simulations of thermal ALD on one face of the film, every 25 °C from 50 to 650 °C, with rate constants from plane-wave DFT: rev-vdW-DF2's structures and vibrations, and each functional's single points. Doses are 10 Pa of the precursor for 2 s and 100 Pa of each co-reactant for 10 s. optB88-vdW is close kin to rev-vdW-DF2, and RPBE has no dispersion, which can give a molecule a false barrier to landing. The model has only the film's own surface and buries free carbon only where a quantity says so, so it can miss the decomposition that ends a real window. It assumes that by-products never return, so that an uphill cycle can run, that a dose of Si or B limits itself, and that just one layer of a compound film can react in a cycle, and mixes freely. It also assumes that H and a co-reactant's own species don't crowd the precursor's, though in DFT's layers they do. Many windows rest on that, so a note gives rev-vdW-DF2's value with shared crowding where it differs. Each cycle has its own list of steps, whose choice can change a carbon-bearing precursor's growth hundreds of times, and decide whether there is any. A full layer can jam, since a step's products need their whole size in it, which can give a false lack of growth. Growth can be very sensitive to those sizes: making one residue 7% smaller cut one cycle's a hundredfold, and giving fragments that differ only in H their own sizes, in place of one, moved some onsets by over 200 K, in several functionals alike. Growth counts as the film's where it's near its composition, the precursor doesn't go on depositing with its residues, and no one foreign solid stays favoured, with over one atom a nm² of its foreign elements on the face, through all the doses (in unlimited growth, the precursor's) of the last cycle, or of most of the last ones where they swing. One usually is after some dose, so a real film may be impure. Growth doesn't count as self-limited where a longer dose of the precursor, or of a co-reactant with Al or Zn, was found to raise the deposit steeply, to several layers. All four functionals put every checked deposition from a halide, a carbonyl or RuO4 too far uphill, by about half of its enthalpy's mean size, so a lack of growth, or etching, may be false even where they agree. This model missed our pass mark against published processes (70% of each outcome right, and temperatures within 50 K, better than guessing their median and 75% in order). So did an earlier version, whose cases guided its changes. It ran at its own doses, on flat faces, and is fitted to no case, but wasn't built blind to any. Growth counted, self-limited or not, at any temperature that the paper tried, unless one foreign solid stayed favoured. The figures are rev-vdW-DF2's. Its new cases are too few for a pass. Of 6 processes that grew the metal, it grew it in 3, but all of those are just old cases with one more dose. In 6 that grew an oxide or a nitride, it grew no metal, but nothing else either. For 7 precursors, its temperatures of decomposition were a mean 219 K from the published ones (42% of the absolute temperature; +162 K with its sign), or 120 K (23%; +40 K) if their carbon can become graphite, against 85 K for guessing their median. Many of the published ones are only upper bounds, and one is disputed. On the old cases, which are no test of the changes, it grew the metal in 19 of the 24 that did (RPBE in 4, and rev-vdW-DF2 in 2 if every adsorbate crowds every other), and wrongly in 3 of the 11 that didn't. It was off by 78 K (16%; +58 K) in 18 lowest reported temperatures of growth, against 47 K for guessing, and by 267 K (50%; +255 K) in 8 of decomposition, or 126 K (24%; +37 K) with graphite, against 86 K. Temperatures outside 50 to 650 °C count as those ends, and without graphite 9 of the 15 precursors didn't decompose below 650 °C. Most of the processes that grew the metal burn the ligands of Ru, Rh or Ir, and none confirms the model's growth from a chloride, or of a silicide or an aluminide. The model also missed our pass mark on published processes for Co, Cu, Ni, Pt, W and four nitrides, with no silicide or aluminide among them. They were listed beforehand, but the model was then changed after runs on closely related cycles, and a few weren't calculated. In rev-vdW-DF2 it grew the metal in 13 of 15 that did (7 if every adsorbate crowds every other, and 4 in RPBE), though two of those were only a Cu precursor's own decomposition. The count stayed at 13 until more of nitrogen's steps were added, which made it 14, but that came after these results had been seen, so the gain is no test. It grew the metal in just 2 of 12 more that had been set aside as poorer tests. It grew a conducting nitride in 2 of 10 that did, and only from 450 °C. Of 28 that gave an oxide, another nitride or nothing, it wrongly grew the conductor in 11 (4 with that crowding), and nothing in 14. With O₂ or O₃ as the only co-reactant, all 12 processes of Co, Cu, Ni and W really gave oxides, but it gave the metal in 7. It was off by a mean 122 K (23% of the absolute temperature; +89 K with its sign) in 11 lowest reported temperatures of growth, most of all on the nitrides, against 79 K for guessing their median. In 11 temperatures of decomposition, many only bounds and none on Cu or Ni, it was off by 264 K (51%; +264 K), or 135 K (26%; +84 K) with graphite, against 66 K. Those figures count as 650 °C the 2 that didn't grow below that, and the 7 that didn't decompose (1 with graphite)."], "members": [{"member": "Ti(C6H6)2", "note": "No temperature can be given in rev-vdW-DF2, r²SCAN+rVV10, optB88-vdW and RPBE. The precursor's carbon has no sink in the model's main runs, so any that stays shuts the face, and limits the growth by assumption. A lack of deposition by the precursor alone, or a window's upper end, is therefore no sign that it's stable. In the other limit, if its carbon can also become graphite with no barrier, which may be too easy, the precursor alone first goes on depositing at 425 °C in rev-vdW-DF2. Only bare C atoms and chains become graphite, so any other fragments can jam the face, and delay that by over 100 K."}, {"member": "Ti(CH3)2Cp2", "note": "No temperature can be given in rev-vdW-DF2, r²SCAN+rVV10 and RPBE. With shared crowding, 723 K. Any metal from the precursor by itself grows at this compound face's rates, though it would soon cover the face, so such growth may be false. The precursor's carbon has no sink in the model's main runs, so any that stays shuts the face, and limits the growth by assumption. A lack of deposition by the precursor alone, or a window's upper end, is therefore no sign that it's stable. In the other limit, if its carbon can also become graphite with no barrier, which may be too easy, the precursor alone first goes on depositing at 325 °C in rev-vdW-DF2. Only bare C atoms and chains become graphite, so any other fragments can jam the face, and delay that by over 100 K.", "optB88-vdW": 873.0}, {"member": "Ti(N(CH3)2)3Cp", "note": "No temperature can be given in rev-vdW-DF2, r²SCAN+rVV10, optB88-vdW and RPBE. In rev-vdW-DF2 it may lie at a temperature above 673 K whose equations couldn't be integrated. The precursor's carbon has no sink in the model's main runs, so any that stays shuts the face, and limits the growth by assumption. A lack of deposition by the precursor alone, or a window's upper end, is therefore no sign that it's stable. In the other limit, if its carbon can also become graphite with no barrier, which may be too easy, the precursor alone first goes on depositing at 400 °C in rev-vdW-DF2. Only bare C atoms and chains become graphite, so any other fragments can jam the face, and delay that by over 100 K."}, {"member": "Ti(N(CH3)2)4", "note": "No temperature can be given in RPBE. With shared crowding, 498 K. Any metal from the precursor by itself grows at this compound face's rates, though it would soon cover the face, so such growth may be false. The precursor's carbon has no sink in the model's main runs, so any that stays shuts the face, and limits the growth by assumption. A lack of deposition by the precursor alone, or a window's upper end, is therefore no sign that it's stable. In the other limit, if its carbon can also become graphite with no barrier, which may be too easy, the precursor alone first goes on depositing at 200 °C in rev-vdW-DF2. Only bare C atoms and chains become graphite, so any other fragments can jam the face, and delay that by over 100 K. Near or below the simulated amounts of N*, DFT's layers rebuild the face or react, so their saturation is unsure, and a real face may go on reacting.", "rev-vdW-DF2": 548.0, "r²SCAN+rVV10": 598.0, "optB88-vdW": 548.0}, {"member": "TiBr4", "note": "None up to 923 K in rev-vdW-DF2, r²SCAN+rVV10, optB88-vdW and RPBE."}, {"member": "TiCl4", "note": "None up to 923 K in rev-vdW-DF2, r²SCAN+rVV10, optB88-vdW and RPBE."}, {"member": "TiCpCl3", "note": "No temperature can be given in rev-vdW-DF2, r²SCAN+rVV10, optB88-vdW and RPBE. With shared crowding, 848 K. The precursor's carbon has no sink in the model's main runs, so any that stays shuts the face, and limits the growth by assumption. A lack of deposition by the precursor alone, or a window's upper end, is therefore no sign that it's stable. In the other limit, if its carbon can also become graphite with no barrier, which may be too easy, the precursor alone first goes on depositing at 350 °C in rev-vdW-DF2. Only bare C atoms and chains become graphite, so any other fragments can jam the face, and delay that by over 100 K."}, {"member": "TiI4", "note": "None up to 923 K in rev-vdW-DF2, r²SCAN+rVV10, optB88-vdW and RPBE."}]}, {"quantity": "the lowest temperature at which one dose of the precursor by itself leaves a C atom a nm² in broken ligands, in K", "methods_and_checks": ["Our own mean-field simulations of thermal ALD on one face of the film, every 25 °C from 50 to 650 °C, with rate constants from plane-wave DFT: rev-vdW-DF2's structures and vibrations, and each functional's single points. Doses are 10 Pa of the precursor for 2 s and 100 Pa of each co-reactant for 10 s. optB88-vdW is close kin to rev-vdW-DF2, and RPBE has no dispersion, which can give a molecule a false barrier to landing. The model has only the film's own surface and buries free carbon only where a quantity says so, so it can miss the decomposition that ends a real window. It assumes that by-products never return, so that an uphill cycle can run, that a dose of Si or B limits itself, and that just one layer of a compound film can react in a cycle, and mixes freely. It also assumes that H and a co-reactant's own species don't crowd the precursor's, though in DFT's layers they do. Many windows rest on that, so a note gives rev-vdW-DF2's value with shared crowding where it differs. Each cycle has its own list of steps, whose choice can change a carbon-bearing precursor's growth hundreds of times, and decide whether there is any. A full layer can jam, since a step's products need their whole size in it, which can give a false lack of growth. Growth can be very sensitive to those sizes: making one residue 7% smaller cut one cycle's a hundredfold, and giving fragments that differ only in H their own sizes, in place of one, moved some onsets by over 200 K, in several functionals alike. Growth counts as the film's where it's near its composition, the precursor doesn't go on depositing with its residues, and no one foreign solid stays favoured, with over one atom a nm² of its foreign elements on the face, through all the doses (in unlimited growth, the precursor's) of the last cycle, or of most of the last ones where they swing. One usually is after some dose, so a real film may be impure. Growth doesn't count as self-limited where a longer dose of the precursor, or of a co-reactant with Al or Zn, was found to raise the deposit steeply, to several layers. All four functionals put every checked deposition from a halide, a carbonyl or RuO4 too far uphill, by about half of its enthalpy's mean size, so a lack of growth, or etching, may be false even where they agree. This model missed our pass mark against published processes (70% of each outcome right, and temperatures within 50 K, better than guessing their median and 75% in order). So did an earlier version, whose cases guided its changes. It ran at its own doses, on flat faces, and is fitted to no case, but wasn't built blind to any. Growth counted, self-limited or not, at any temperature that the paper tried, unless one foreign solid stayed favoured. The figures are rev-vdW-DF2's. Its new cases are too few for a pass. Of 6 processes that grew the metal, it grew it in 3, but all of those are just old cases with one more dose. In 6 that grew an oxide or a nitride, it grew no metal, but nothing else either. For 7 precursors, its temperatures of decomposition were a mean 219 K from the published ones (42% of the absolute temperature; +162 K with its sign), or 120 K (23%; +40 K) if their carbon can become graphite, against 85 K for guessing their median. Many of the published ones are only upper bounds, and one is disputed. On the old cases, which are no test of the changes, it grew the metal in 19 of the 24 that did (RPBE in 4, and rev-vdW-DF2 in 2 if every adsorbate crowds every other), and wrongly in 3 of the 11 that didn't. It was off by 78 K (16%; +58 K) in 18 lowest reported temperatures of growth, against 47 K for guessing, and by 267 K (50%; +255 K) in 8 of decomposition, or 126 K (24%; +37 K) with graphite, against 86 K. Temperatures outside 50 to 650 °C count as those ends, and without graphite 9 of the 15 precursors didn't decompose below 650 °C. Most of the processes that grew the metal burn the ligands of Ru, Rh or Ir, and none confirms the model's growth from a chloride, or of a silicide or an aluminide. The model also missed our pass mark on published processes for Co, Cu, Ni, Pt, W and four nitrides, with no silicide or aluminide among them. They were listed beforehand, but the model was then changed after runs on closely related cycles, and a few weren't calculated. In rev-vdW-DF2 it grew the metal in 13 of 15 that did (7 if every adsorbate crowds every other, and 4 in RPBE), though two of those were only a Cu precursor's own decomposition. The count stayed at 13 until more of nitrogen's steps were added, which made it 14, but that came after these results had been seen, so the gain is no test. It grew the metal in just 2 of 12 more that had been set aside as poorer tests. It grew a conducting nitride in 2 of 10 that did, and only from 450 °C. Of 28 that gave an oxide, another nitride or nothing, it wrongly grew the conductor in 11 (4 with that crowding), and nothing in 14. With O₂ or O₃ as the only co-reactant, all 12 processes of Co, Cu, Ni and W really gave oxides, but it gave the metal in 7. It was off by a mean 122 K (23% of the absolute temperature; +89 K with its sign) in 11 lowest reported temperatures of growth, most of all on the nitrides, against 79 K for guessing their median. In 11 temperatures of decomposition, many only bounds and none on Cu or Ni, it was off by 264 K (51%; +264 K), or 135 K (26%; +84 K) with graphite, against 66 K. Those figures count as 650 °C the 2 that didn't grow below that, and the 7 that didn't decompose (1 with graphite)."], "members": [{"member": "Ti(C6H6)2", "note": "None up to 923 K in RPBE. Perhaps lower in rev-vdW-DF2, r²SCAN+rVV10 and optB88-vdW. The precursor's carbon has no sink in the model's main runs, so any that stays shuts the face, and limits the growth by assumption. A lack of deposition by the precursor alone, or a window's upper end, is therefore no sign that it's stable. In the other limit, if its carbon can also become graphite with no barrier, which may be too easy, the precursor alone first goes on depositing at 425 °C in rev-vdW-DF2. Only bare C atoms and chains become graphite, so any other fragments can jam the face, and delay that by over 100 K.", "rev-vdW-DF2": 323.0, "r²SCAN+rVV10": 323.0, "optB88-vdW": 323.0}, {"member": "Ti(CH3)2Cp2", "note": "None up to 923 K in RPBE. Perhaps lower in rev-vdW-DF2. With shared crowding, 373 K. Any metal from the precursor by itself grows at this compound face's rates, though it would soon cover the face, so such growth may be false. The precursor's carbon has no sink in the model's main runs, so any that stays shuts the face, and limits the growth by assumption. A lack of deposition by the precursor alone, or a window's upper end, is therefore no sign that it's stable. In the other limit, if its carbon can also become graphite with no barrier, which may be too easy, the precursor alone first goes on depositing at 325 °C in rev-vdW-DF2. Only bare C atoms and chains become graphite, so any other fragments can jam the face, and delay that by over 100 K.", "rev-vdW-DF2": 323.0, "r²SCAN+rVV10": 373.0, "optB88-vdW": 348.0}, {"member": "Ti(N(CH3)2)3Cp", "note": "None up to 923 K in RPBE. Perhaps lower in rev-vdW-DF2, r²SCAN+rVV10 and optB88-vdW. The precursor's carbon has no sink in the model's main runs, so any that stays shuts the face, and limits the growth by assumption. A lack of deposition by the precursor alone, or a window's upper end, is therefore no sign that it's stable. In the other limit, if its carbon can also become graphite with no barrier, which may be too easy, the precursor alone first goes on depositing at 400 °C in rev-vdW-DF2. Only bare C atoms and chains become graphite, so any other fragments can jam the face, and delay that by over 100 K.", "rev-vdW-DF2": 323.0, "r²SCAN+rVV10": 323.0, "optB88-vdW": 323.0}, {"member": "Ti(N(CH3)2)4", "note": "None up to 923 K in RPBE. Perhaps lower in rev-vdW-DF2 and optB88-vdW. With shared crowding, 398 K. Any metal from the precursor by itself grows at this compound face's rates, though it would soon cover the face, so such growth may be false. The precursor's carbon has no sink in the model's main runs, so any that stays shuts the face, and limits the growth by assumption. A lack of deposition by the precursor alone, or a window's upper end, is therefore no sign that it's stable. In the other limit, if its carbon can also become graphite with no barrier, which may be too easy, the precursor alone first goes on depositing at 200 °C in rev-vdW-DF2. Only bare C atoms and chains become graphite, so any other fragments can jam the face, and delay that by over 100 K. Near or below the simulated amounts of N*, DFT's layers rebuild the face or react, so their saturation is unsure, and a real face may go on reacting.", "rev-vdW-DF2": 323.0, "r²SCAN+rVV10": 398.0, "optB88-vdW": 323.0}, {"member": "TiCpCl3", "note": "With shared crowding, 448 K. The precursor's carbon has no sink in the model's main runs, so any that stays shuts the face, and limits the growth by assumption. A lack of deposition by the precursor alone, or a window's upper end, is therefore no sign that it's stable. In the other limit, if its carbon can also become graphite with no barrier, which may be too easy, the precursor alone first goes on depositing at 350 °C in rev-vdW-DF2. Only bare C atoms and chains become graphite, so any other fragments can jam the face, and delay that by over 100 K.", "rev-vdW-DF2": 473.0, "r²SCAN+rVV10": 448.0, "optB88-vdW": 473.0, "RPBE": 748.0}], "agreement": {"margin": 25.0, "all methods but RPBE": {"on_each_member's_sign": {"agree": 5, "disagree": 0}, "on_each_pair's_order": {"agree": 4, "disagree": 0, "too_close_to_tell": 6}}, "all methods": {"on_each_member's_sign": {"agree": 5, "disagree": 0}, "on_each_pair's_order": {"agree": 4, "disagree": 0, "too_close_to_tell": 6}}, "r²SCAN+rVV10 against rev-vdW-DF2": {"on_each_member's_sign": {"agree": 5, "disagree": 0}, "on_each_pair's_order": {"agree": 4, "disagree": 0, "too_close_to_tell": 6}, "mean_difference": 20.0, "mean_absolute_difference_as_percent_of_the_mean_size": 8.5, "mean_absolute_difference_in_changes_between_members_as_percent_of_their_mean_size": 83.3}, "optB88-vdW against rev-vdW-DF2": {"on_each_member's_sign": {"agree": 5, "disagree": 0}, "on_each_pair's_order": {"agree": 4, "disagree": 0, "too_close_to_tell": 6}, "mean_difference": 5.0, "mean_absolute_difference_as_percent_of_the_mean_size": 1.4, "mean_absolute_difference_in_changes_between_members_as_percent_of_their_mean_size": 16.7}}}, {"quantity": "the lowest temperature at which the precursor by itself goes on depositing if its carbon can also become graphite with no barrier, in K", "methods_and_checks": ["Our own mean-field simulations of thermal ALD on one face of the film, every 25 °C from 50 to 650 °C, with rate constants from plane-wave DFT: rev-vdW-DF2's structures and vibrations, and each functional's single points. Doses are 10 Pa of the precursor for 2 s and 100 Pa of each co-reactant for 10 s. optB88-vdW is close kin to rev-vdW-DF2, and RPBE has no dispersion, which can give a molecule a false barrier to landing. The model has only the film's own surface and buries free carbon only where a quantity says so, so it can miss the decomposition that ends a real window. It assumes that by-products never return, so that an uphill cycle can run, that a dose of Si or B limits itself, and that just one layer of a compound film can react in a cycle, and mixes freely. It also assumes that H and a co-reactant's own species don't crowd the precursor's, though in DFT's layers they do. Many windows rest on that, so a note gives rev-vdW-DF2's value with shared crowding where it differs. Each cycle has its own list of steps, whose choice can change a carbon-bearing precursor's growth hundreds of times, and decide whether there is any. A full layer can jam, since a step's products need their whole size in it, which can give a false lack of growth. Growth can be very sensitive to those sizes: making one residue 7% smaller cut one cycle's a hundredfold, and giving fragments that differ only in H their own sizes, in place of one, moved some onsets by over 200 K, in several functionals alike. Growth counts as the film's where it's near its composition, the precursor doesn't go on depositing with its residues, and no one foreign solid stays favoured, with over one atom a nm² of its foreign elements on the face, through all the doses (in unlimited growth, the precursor's) of the last cycle, or of most of the last ones where they swing. One usually is after some dose, so a real film may be impure. Growth doesn't count as self-limited where a longer dose of the precursor, or of a co-reactant with Al or Zn, was found to raise the deposit steeply, to several layers. All four functionals put every checked deposition from a halide, a carbonyl or RuO4 too far uphill, by about half of its enthalpy's mean size, so a lack of growth, or etching, may be false even where they agree. This model missed our pass mark against published processes (70% of each outcome right, and temperatures within 50 K, better than guessing their median and 75% in order). So did an earlier version, whose cases guided its changes. It ran at its own doses, on flat faces, and is fitted to no case, but wasn't built blind to any. Growth counted, self-limited or not, at any temperature that the paper tried, unless one foreign solid stayed favoured. The figures are rev-vdW-DF2's. Its new cases are too few for a pass. Of 6 processes that grew the metal, it grew it in 3, but all of those are just old cases with one more dose. In 6 that grew an oxide or a nitride, it grew no metal, but nothing else either. For 7 precursors, its temperatures of decomposition were a mean 219 K from the published ones (42% of the absolute temperature; +162 K with its sign), or 120 K (23%; +40 K) if their carbon can become graphite, against 85 K for guessing their median. Many of the published ones are only upper bounds, and one is disputed. On the old cases, which are no test of the changes, it grew the metal in 19 of the 24 that did (RPBE in 4, and rev-vdW-DF2 in 2 if every adsorbate crowds every other), and wrongly in 3 of the 11 that didn't. It was off by 78 K (16%; +58 K) in 18 lowest reported temperatures of growth, against 47 K for guessing, and by 267 K (50%; +255 K) in 8 of decomposition, or 126 K (24%; +37 K) with graphite, against 86 K. Temperatures outside 50 to 650 °C count as those ends, and without graphite 9 of the 15 precursors didn't decompose below 650 °C. Most of the processes that grew the metal burn the ligands of Ru, Rh or Ir, and none confirms the model's growth from a chloride, or of a silicide or an aluminide. The model also missed our pass mark on published processes for Co, Cu, Ni, Pt, W and four nitrides, with no silicide or aluminide among them. They were listed beforehand, but the model was then changed after runs on closely related cycles, and a few weren't calculated. In rev-vdW-DF2 it grew the metal in 13 of 15 that did (7 if every adsorbate crowds every other, and 4 in RPBE), though two of those were only a Cu precursor's own decomposition. The count stayed at 13 until more of nitrogen's steps were added, which made it 14, but that came after these results had been seen, so the gain is no test. It grew the metal in just 2 of 12 more that had been set aside as poorer tests. It grew a conducting nitride in 2 of 10 that did, and only from 450 °C. Of 28 that gave an oxide, another nitride or nothing, it wrongly grew the conductor in 11 (4 with that crowding), and nothing in 14. With O₂ or O₃ as the only co-reactant, all 12 processes of Co, Cu, Ni and W really gave oxides, but it gave the metal in 7. It was off by a mean 122 K (23% of the absolute temperature; +89 K with its sign) in 11 lowest reported temperatures of growth, most of all on the nitrides, against 79 K for guessing their median. In 11 temperatures of decomposition, many only bounds and none on Cu or Ni, it was off by 264 K (51%; +264 K), or 135 K (26%; +84 K) with graphite, against 66 K. Those figures count as 650 °C the 2 that didn't grow below that, and the 7 that didn't decompose (1 with graphite)."], "members": [{"member": "Ti(C6H6)2", "note": "No temperature can be given in RPBE. The precursor's carbon has no sink in the model's main runs, so any that stays shuts the face, and limits the growth by assumption. A lack of deposition by the precursor alone, or a window's upper end, is therefore no sign that it's stable. In the other limit, if its carbon can also become graphite with no barrier, which may be too easy, the precursor alone first goes on depositing at 425 °C in rev-vdW-DF2. Only bare C atoms and chains become graphite, so any other fragments can jam the face, and delay that by over 100 K.", "rev-vdW-DF2": 698.0, "r²SCAN+rVV10": 698.0, "optB88-vdW": 648.0}, {"member": "Ti(CH3)2Cp2", "note": "No temperature can be given in RPBE. Any metal from the precursor by itself grows at this compound face's rates, though it would soon cover the face, so such growth may be false. The precursor's carbon has no sink in the model's main runs, so any that stays shuts the face, and limits the growth by assumption. A lack of deposition by the precursor alone, or a window's upper end, is therefore no sign that it's stable. In the other limit, if its carbon can also become graphite with no barrier, which may be too easy, the precursor alone first goes on depositing at 325 °C in rev-vdW-DF2. Only bare C atoms and chains become graphite, so any other fragments can jam the face, and delay that by over 100 K.", "rev-vdW-DF2": 598.0, "r²SCAN+rVV10": 623.0, "optB88-vdW": 598.0}, {"member": "Ti(N(CH3)2)3Cp", "note": "No temperature can be given in RPBE. With shared crowding, 648 K. The precursor's carbon has no sink in the model's main runs, so any that stays shuts the face, and limits the growth by assumption. A lack of deposition by the precursor alone, or a window's upper end, is therefore no sign that it's stable. In the other limit, if its carbon can also become graphite with no barrier, which may be too easy, the precursor alone first goes on depositing at 400 °C in rev-vdW-DF2. Only bare C atoms and chains become graphite, so any other fragments can jam the face, and delay that by over 100 K.", "rev-vdW-DF2": 673.0, "r²SCAN+rVV10": 873.0, "optB88-vdW": 548.0}, {"member": "Ti(N(CH3)2)4", "note": "No temperature can be given in RPBE. With shared crowding, 498 K. Any metal from the precursor by itself grows at this compound face's rates, though it would soon cover the face, so such growth may be false. The precursor's carbon has no sink in the model's main runs, so any that stays shuts the face, and limits the growth by assumption. A lack of deposition by the precursor alone, or a window's upper end, is therefore no sign that it's stable. In the other limit, if its carbon can also become graphite with no barrier, which may be too easy, the precursor alone first goes on depositing at 200 °C in rev-vdW-DF2. Only bare C atoms and chains become graphite, so any other fragments can jam the face, and delay that by over 100 K. Near or below the simulated amounts of N*, DFT's layers rebuild the face or react, so their saturation is unsure, and a real face may go on reacting.", "rev-vdW-DF2": 473.0, "r²SCAN+rVV10": 523.0, "optB88-vdW": 498.0}, {"member": "TiCpCl3", "note": "The precursor's carbon has no sink in the model's main runs, so any that stays shuts the face, and limits the growth by assumption. A lack of deposition by the precursor alone, or a window's upper end, is therefore no sign that it's stable. In the other limit, if its carbon can also become graphite with no barrier, which may be too easy, the precursor alone first goes on depositing at 350 °C in rev-vdW-DF2. Only bare C atoms and chains become graphite, so any other fragments can jam the face, and delay that by over 100 K.", "rev-vdW-DF2": 623.0, "r²SCAN+rVV10": 648.0, "optB88-vdW": 623.0, "RPBE": 773.0}], "agreement": {"margin": 25.0, "all methods but RPBE": {"on_each_member's_sign": {"agree": 5, "disagree": 0}, "on_each_pair's_order": {"agree": 5, "disagree": 3, "too_close_to_tell": 2}}, "all methods": {"on_each_member's_sign": {"agree": 5, "disagree": 0}, "on_each_pair's_order": {"agree": 5, "disagree": 3, "too_close_to_tell": 2}}, "r²SCAN+rVV10 against rev-vdW-DF2": {"on_each_member's_sign": {"agree": 5, "disagree": 0}, "on_each_pair's_order": {"agree": 8, "disagree": 0, "too_close_to_tell": 2}, "mean_difference": 60.0, "mean_absolute_difference_as_percent_of_the_mean_size": 9.8, "mean_absolute_difference_in_changes_between_members_as_percent_of_their_mean_size": 81.0}, "optB88-vdW against rev-vdW-DF2": {"on_each_member's_sign": {"agree": 5, "disagree": 0}, "on_each_pair's_order": {"agree": 5, "disagree": 2, "too_close_to_tell": 3}, "mean_difference": -30.0, "mean_absolute_difference_as_percent_of_the_mean_size": 6.5, "mean_absolute_difference_in_changes_between_members_as_percent_of_their_mean_size": 66.7}}}, {"quantity": "the width of the film's window of self-limited growth up to 400 °C, in K (25 for each temperature in it)", "methods_and_checks": ["Our own mean-field simulations of thermal ALD on one face of the film, every 25 °C from 50 to 650 °C, with rate constants from plane-wave DFT: rev-vdW-DF2's structures and vibrations, and each functional's single points. Doses are 10 Pa of the precursor for 2 s and 100 Pa of each co-reactant for 10 s. optB88-vdW is close kin to rev-vdW-DF2, and RPBE has no dispersion, which can give a molecule a false barrier to landing. The model has only the film's own surface and buries free carbon only where a quantity says so, so it can miss the decomposition that ends a real window. It assumes that by-products never return, so that an uphill cycle can run, that a dose of Si or B limits itself, and that just one layer of a compound film can react in a cycle, and mixes freely. It also assumes that H and a co-reactant's own species don't crowd the precursor's, though in DFT's layers they do. Many windows rest on that, so a note gives rev-vdW-DF2's value with shared crowding where it differs. Each cycle has its own list of steps, whose choice can change a carbon-bearing precursor's growth hundreds of times, and decide whether there is any. A full layer can jam, since a step's products need their whole size in it, which can give a false lack of growth. Growth can be very sensitive to those sizes: making one residue 7% smaller cut one cycle's a hundredfold, and giving fragments that differ only in H their own sizes, in place of one, moved some onsets by over 200 K, in several functionals alike. Growth counts as the film's where it's near its composition, the precursor doesn't go on depositing with its residues, and no one foreign solid stays favoured, with over one atom a nm² of its foreign elements on the face, through all the doses (in unlimited growth, the precursor's) of the last cycle, or of most of the last ones where they swing. One usually is after some dose, so a real film may be impure. Growth doesn't count as self-limited where a longer dose of the precursor, or of a co-reactant with Al or Zn, was found to raise the deposit steeply, to several layers. All four functionals put every checked deposition from a halide, a carbonyl or RuO4 too far uphill, by about half of its enthalpy's mean size, so a lack of growth, or etching, may be false even where they agree. This model missed our pass mark against published processes (70% of each outcome right, and temperatures within 50 K, better than guessing their median and 75% in order). So did an earlier version, whose cases guided its changes. It ran at its own doses, on flat faces, and is fitted to no case, but wasn't built blind to any. Growth counted, self-limited or not, at any temperature that the paper tried, unless one foreign solid stayed favoured. The figures are rev-vdW-DF2's. Its new cases are too few for a pass. Of 6 processes that grew the metal, it grew it in 3, but all of those are just old cases with one more dose. In 6 that grew an oxide or a nitride, it grew no metal, but nothing else either. For 7 precursors, its temperatures of decomposition were a mean 219 K from the published ones (42% of the absolute temperature; +162 K with its sign), or 120 K (23%; +40 K) if their carbon can become graphite, against 85 K for guessing their median. Many of the published ones are only upper bounds, and one is disputed. On the old cases, which are no test of the changes, it grew the metal in 19 of the 24 that did (RPBE in 4, and rev-vdW-DF2 in 2 if every adsorbate crowds every other), and wrongly in 3 of the 11 that didn't. It was off by 78 K (16%; +58 K) in 18 lowest reported temperatures of growth, against 47 K for guessing, and by 267 K (50%; +255 K) in 8 of decomposition, or 126 K (24%; +37 K) with graphite, against 86 K. Temperatures outside 50 to 650 °C count as those ends, and without graphite 9 of the 15 precursors didn't decompose below 650 °C. Most of the processes that grew the metal burn the ligands of Ru, Rh or Ir, and none confirms the model's growth from a chloride, or of a silicide or an aluminide. The model also missed our pass mark on published processes for Co, Cu, Ni, Pt, W and four nitrides, with no silicide or aluminide among them. They were listed beforehand, but the model was then changed after runs on closely related cycles, and a few weren't calculated. In rev-vdW-DF2 it grew the metal in 13 of 15 that did (7 if every adsorbate crowds every other, and 4 in RPBE), though two of those were only a Cu precursor's own decomposition. The count stayed at 13 until more of nitrogen's steps were added, which made it 14, but that came after these results had been seen, so the gain is no test. It grew the metal in just 2 of 12 more that had been set aside as poorer tests. It grew a conducting nitride in 2 of 10 that did, and only from 450 °C. Of 28 that gave an oxide, another nitride or nothing, it wrongly grew the conductor in 11 (4 with that crowding), and nothing in 14. With O₂ or O₃ as the only co-reactant, all 12 processes of Co, Cu, Ni and W really gave oxides, but it gave the metal in 7. It was off by a mean 122 K (23% of the absolute temperature; +89 K with its sign) in 11 lowest reported temperatures of growth, most of all on the nitrides, against 79 K for guessing their median. In 11 temperatures of decomposition, many only bounds and none on Cu or Ni, it was off by 264 K (51%; +264 K), or 135 K (26%; +84 K) with graphite, against 66 K. Those figures count as 650 °C the 2 that didn't grow below that, and the 7 that didn't decompose (1 with graphite)."], "members": [{"member": "Ti(C6H6)2", "note": "At 400 to 425 °C in optB88-vdW the deposit's ratio of Si to Ti is over an eighth off 1, so some or all of it is another silicide or the metal, though it counts as TiSi. The precursor's carbon has no sink in the model's main runs, so any that stays shuts the face, and limits the growth by assumption. A lack of deposition by the precursor alone, or a window's upper end, is therefore no sign that it's stable. In the other limit, if its carbon can also become graphite with no barrier, which may be too easy, the precursor alone first goes on depositing at 425 °C in rev-vdW-DF2. Only bare C atoms and chains become graphite, so any other fragments can jam the face, and delay that by over 100 K. In rev-vdW-DF2 at 375 °C a dose converts or removes nearly all of the main solid in the one layer within reach, so with a deeper reach it might go on.", "rev-vdW-DF2": 0.0, "r²SCAN+rVV10": 0.0, "optB88-vdW": 25.0, "RPBE": 0.0}, {"member": "Ti(CH3)2Cp2", "note": "Any metal from the precursor by itself grows at this compound face's rates, though it would soon cover the face, so such growth may be false. The precursor's carbon has no sink in the model's main runs, so any that stays shuts the face, and limits the growth by assumption. A lack of deposition by the precursor alone, or a window's upper end, is therefore no sign that it's stable. In the other limit, if its carbon can also become graphite with no barrier, which may be too easy, the precursor alone first goes on depositing at 325 °C in rev-vdW-DF2. Only bare C atoms and chains become graphite, so any other fragments can jam the face, and delay that by over 100 K. At 350 to 400 °C in rev-vdW-DF2; 375 to 400 °C in r²SCAN+rVV10; 375 to 400 °C in optB88-vdW the cycles don't settle, but swing, and their mean is given. Such swings need the model's uniform layer, and may not be real.", "rev-vdW-DF2": 0.0, "r²SCAN+rVV10": 0.0, "optB88-vdW": 0.0, "RPBE": 0.0}, {"member": "Ti(N(CH3)2)3Cp", "note": "The precursor's carbon has no sink in the model's main runs, so any that stays shuts the face, and limits the growth by assumption. A lack of deposition by the precursor alone, or a window's upper end, is therefore no sign that it's stable. In the other limit, if its carbon can also become graphite with no barrier, which may be too easy, the precursor alone first goes on depositing at 400 °C in rev-vdW-DF2. Only bare C atoms and chains become graphite, so any other fragments can jam the face, and delay that by over 100 K. At 350 to 375 °C in optB88-vdW the cycles don't settle, but swing, and their mean is given. Such swings need the model's uniform layer, and may not be real. In rev-vdW-DF2 at 375 °C a dose converts or removes nearly all of the main solid in the one layer within reach, so with a deeper reach it might go on.", "rev-vdW-DF2": 0.0, "r²SCAN+rVV10": 0.0, "optB88-vdW": 0.0, "RPBE": 0.0}, {"member": "Ti(N(CH3)2)4", "note": "Any metal from the precursor by itself grows at this compound face's rates, though it would soon cover the face, so such growth may be false. The precursor's carbon has no sink in the model's main runs, so any that stays shuts the face, and limits the growth by assumption. A lack of deposition by the precursor alone, or a window's upper end, is therefore no sign that it's stable. In the other limit, if its carbon can also become graphite with no barrier, which may be too easy, the precursor alone first goes on depositing at 200 °C in rev-vdW-DF2. Only bare C atoms and chains become graphite, so any other fragments can jam the face, and delay that by over 100 K. At 250 °C in rev-vdW-DF2 the cycles don't settle, but swing, and their mean is given. Such swings need the model's uniform layer, and may not be real. Near or below the simulated amounts of N*, DFT's layers rebuild the face or react, so their saturation is unsure, and a real face may go on reacting.", "rev-vdW-DF2": 0.0, "r²SCAN+rVV10": 0.0, "optB88-vdW": 0.0, "RPBE": 0.0}, {"member": "TiBr4", "note": "In rev-vdW-DF2 at 375 °C a dose converts or removes nearly all of the main solid in the one layer within reach, so with a deeper reach it might go on.", "rev-vdW-DF2": 0.0, "r²SCAN+rVV10": 0.0, "optB88-vdW": 0.0, "RPBE": 0.0}, {"member": "TiCl4", "note": "In rev-vdW-DF2 at 400 °C a dose converts or removes nearly all of the main solid in the one layer within reach, so with a deeper reach it might go on.", "rev-vdW-DF2": 0.0, "r²SCAN+rVV10": 0.0, "optB88-vdW": 0.0, "RPBE": 0.0}, {"member": "TiCpCl3", "note": "At 475 to 500 °C in r²SCAN+rVV10 the deposit's ratio of Si to Ti is over an eighth off 1, so some or all of it is another silicide or the metal, though it counts as TiSi. The precursor's carbon has no sink in the model's main runs, so any that stays shuts the face, and limits the growth by assumption. A lack of deposition by the precursor alone, or a window's upper end, is therefore no sign that it's stable. In the other limit, if its carbon can also become graphite with no barrier, which may be too easy, the precursor alone first goes on depositing at 350 °C in rev-vdW-DF2. Only bare C atoms and chains become graphite, so any other fragments can jam the face, and delay that by over 100 K. At 375 to 400 °C in rev-vdW-DF2; 400 °C in r²SCAN+rVV10; 400 °C in optB88-vdW the cycles don't settle, but swing, and their mean is given. Such swings need the model's uniform layer, and may not be real.", "rev-vdW-DF2": 0.0, "r²SCAN+rVV10": 0.0, "optB88-vdW": 0.0, "RPBE": 0.0}, {"member": "TiI4", "note": "TiI3 (which is assumed to be as volatile as TiBr3) leaves as fast as its vapour pressure in the model allows at 200 °C in r²SCAN+rVV10. That rate is an upper bound, and the pressure can be several powers of ten off, so any etching, onset or end of growth there is unsure. In rev-vdW-DF2 at 425 °C more of the metal goes into Ti5Si4 than into TiSi. It counts as the film because the whole deposit is within 9 at.% of its composition. Up to 400 °C the film is etched as TiI3 (which is assumed to be as volatile as TiBr3) in only some functionals (375 to 400 °C in RPBE), so that may be their error. In rev-vdW-DF2 at 375 °C a dose converts or removes nearly all of the main solid in the one layer within reach, so with a deeper reach it might go on.", "rev-vdW-DF2": 0.0, "r²SCAN+rVV10": 0.0, "optB88-vdW": 0.0, "RPBE": 0.0}], "agreement": {"margin": 25.0, "all methods but RPBE": {"on_each_member's_sign": {"agree": 0, "disagree": 0, "too_close_to_tell": 8}, "on_each_pair's_order": {"agree": 0, "disagree": 0, "too_close_to_tell": 28}}, "all methods": {"on_each_member's_sign": {"agree": 0, "disagree": 0, "too_close_to_tell": 8}, "on_each_pair's_order": {"agree": 0, "disagree": 0, "too_close_to_tell": 28}}, "r²SCAN+rVV10 against rev-vdW-DF2": {"on_each_member's_sign": {"agree": 0, "disagree": 0, "too_close_to_tell": 8}, "on_each_pair's_order": {"agree": 0, "disagree": 0, "too_close_to_tell": 28}, "mean_difference": 0.0, "mean_absolute_difference_as_percent_of_the_mean_size": null, "mean_absolute_difference_in_changes_between_members_as_percent_of_their_mean_size": null}, "optB88-vdW against rev-vdW-DF2": {"on_each_member's_sign": {"agree": 0, "disagree": 0, "too_close_to_tell": 8}, "on_each_pair's_order": {"agree": 0, "disagree": 0, "too_close_to_tell": 28}, "mean_difference": 3.12, "mean_absolute_difference_as_percent_of_the_mean_size": null, "mean_absolute_difference_in_changes_between_members_as_percent_of_their_mean_size": null}, "RPBE against rev-vdW-DF2": {"on_each_member's_sign": {"agree": 0, "disagree": 0, "too_close_to_tell": 8}, "on_each_pair's_order": {"agree": 0, "disagree": 0, "too_close_to_tell": 28}, "mean_difference": 0.0, "mean_absolute_difference_as_percent_of_the_mean_size": null, "mean_absolute_difference_in_changes_between_members_as_percent_of_their_mean_size": null}}}]}